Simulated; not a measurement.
{"reaction": "Ru(cyclo[CHCHCHCHN])(EtCp) + Si(NH2)4 → Ru(EtCp)(NH2) + Si(NH2)3(cyclo[NCHCHCHCH])", "site": "Si(NH2)4 stands for an amino group. The surface is silicon nitride.", "what": "Exchange. It breaks Ru–N and Si–N, and makes Ru–N and Si–N.", "abbreviations": {"EtCp": "ethylcyclopentadienyl, C7H9"}, "about": "In area-selective deposition, unwanted growth often starts at a few sites or flaws of the surface that should stay bare. This is one first reaction at such a site, of a precursor, a fragment of one, an inhibitor, a co-reactant or a by-product. The second reactant is a small molecule that stands for one site of a surface, and its other groups only cap the bonds that would go on into the solid. It's free in the gas, so it lacks the solid's stiffness, crowding and neighbouring sites, and a cap that bends round and binds can set a value or a trend. Each molecule is taken as a monomer, though some dimerise, as many of Al's do. The entropies and rates are those of two free molecules, so they don't give a chance of sticking to a surface. The reaction was listed by rule, so the same pair may react faster in another way, and its molecules may never have been made. A complex may be held by a cap, and needn't be the lowest. Formulas show which atoms were joined at the start, and no multiple bonds.", "method": {"program": "PySCF 2.15.1, in Gaussian basis sets with density fitting. Elements beyond Kr have scalar-relativistic core potentials, and lighter ones no relativity.", "search": "The learned potential OrbMol-v2 searched each molecule's shapes, conformers and spins. It sought the path from random guesses with the bonds half made, and by drawing the free molecules together, and followed each saddle down on both sides. Isomers of one complex are taken to interconvert freely.", "structures": "The lowest few forms of each molecule and the lowest path's saddles were relaxed in ωB97X-D3(BJ), in def2-TZVP with def2-SVP on C and H. So were that path's intermediates, and the reactants' complex and the deepest one where the potential binds them by over 34 kJ/mol, in one whole spin. That functional also gave the harmonic vibrations (by finite differences), the dipoles, the Mayer bond orders and the Hirshfeld charges, whose free atoms are spherical, spin-restricted Hartree–Fock ones.", "energies": "Single points on those structures in def2-TZVPD, with no counterpoise correction. ωB97M-V is the main method, and each molecule has the spin that is lowest in it. Open shells are unrestricted, and so is a singlet saddle, pair's complex or molecule with a partly filled d shell, where ωB97X-D3(BJ) finds that lower. Those states were tested for stability only in that functional, from which the others start. The d⁰ molecules of Cr, Ru and Os were tested too, unless a doubt says otherwise, but are taken as open shells only where all four functionals prefer that by 8 kJ/mol or more, since exact exchange favours it. Other singlet molecules are restricted and untested. r²SCAN has no exact exchange, and usually puts barriers too low. Spin–orbit coupling is left out, but for the levels of free O, OH and halogen atoms, which are from separate first-order PBE0 runs in our DFT code.", "thermal_terms": "Ideal gases at 1 bar, of rigid rotors with unscaled harmonic vibrations, each in one conformer. The entropy of modes under about 100 cm⁻¹ is damped by Grimme's formula. All the methods share these terms.", "rates": "Transition-state theory from the free reactants over each saddle, with Eckart's tunnelling. That is in series with their meeting, as hard spheres 5 Å across, and with the products' parting, by detailed balance with such a meeting (or for a single product, with its falling apart at kT/h). They're forward rates, in the limit of high pressure, with any complex in a steady state. An error of 10 kJ/mol changes one eightfold at 300 °C. The shared entropies' error can be tenfold too, and isn't in the spread."}, "known_errors": ["Against measurements on small molecules, ωB97M-V missed three of our five marks. Its reaction enthalpies are off by 7 kJ/mol on average (8%) in 27 cases with no transition metal, which passed, and by 20 (24%) in 14 with one, which missed. Its 16 rates of abstraction are off threefold on average, which passed. Its 12 other rates are off twentyfold, and their changes between like cases by 106%, which missed. The worst are its only two of transition metals: Ti(NMe2)4 with NH3 is ten million times too slow, for no known reason, and Fe(CO)4 with H2, which changes spin, 20,000 times too fast. Its 20 activation energies are off by 7 kJ/mol (42%), which missed. In that order CCSD(T), which lacks that Ti case, is off by 6%, 16%, elevenfold, eightfold and 21%. Four more cases have no calculated rate. Nearly all the rates are of silanes and germanes, and none is of Mo, W, Ru, Rh or Ir, nor of an exchange between centres, a silylation, an addition to an oxo or a transfer of O.", "In 47 random cases with a rate, most of them small, a separate search from other random starts gave one over ten times higher in 1 (2%), by 300,000 times, and over ten times lower in 2.", "DFT refines only the potential's lowest saddle for a stage, unless that fails. ", "No site's model was checked against a measurement on a surface. So a small difference between two sites may be chance."], "molecules": {"Ru(cyclo[CHCHCHCHN])(EtCp)": {"spin": "singlet", "reacting_bonds": ["Ru–N 2.18 Å, order 0.42"], "charges_e": ["Ru +0.31"], "dipole_D": 1.69, "symmetry_number": 1}, "Si(NH2)4": {"spin": "singlet", "reacting_bonds": ["Si–N 1.72 Å, order 1.18"], "charges_e": ["Si +0.46"], "dipole_D": 0.01, "symmetry_number": 4}, "Ru(EtCp)(NH2)": {"spin": "singlet", "reacting_bonds": ["Ru–N 1.91 Å, order 0.88"], "charges_e": ["Ru +0.33"], "dipole_D": 0.34, "symmetry_number": 1}, "Si(NH2)3(cyclo[NCHCHCHCH])": {"spin": "singlet", "reacting_bonds": ["Si–N 1.76 Å, order 0.95"], "charges_e": ["Si +0.50"], "dipole_D": 2.73, "symmetry_number": 1}}, "reaction_enthalpy_at_298_K_kJ_mol": {"ωB97M-V": 196.5, "PW6B95-D3(BJ)": 195.0, "PBE0-D3(BJ)": 188.4, "r²SCAN-D4": 181.5, "range": "15.0 kJ/mol, 8% of their mean size", "signs": "agree"}, "of_which_zero_point_kJ_mol": -3.9, "reaction_entropy_at_298_K_J_mol_K": 37.2, "ωB97M-V_reaction_free_energy_at_1_bar_kJ_mol": {"100 °C": 182.9, "200 °C": 179.7, "300 °C": 176.6, "400 °C": 173.6}, "rates": {"°C": [100, 200, 300, 400], "log10_rate_constant_cm3_per_molecule_and_s": {"ωB97M-V": [-35.2, -29.4, -25.7, -23.5], "PW6B95-D3(BJ)": [-35.0, -29.2, -25.6, -23.5], "PBE0-D3(BJ)": [-34.1, -28.5, -25.0, -23.2], "r²SCAN-D4": [-33.1, -27.8, -24.5, -22.9], "range": [2.1, 1.6, 1.2, 0.6]}, "ωB97M-V_log10_chance_per_collision": [-25.7, -19.9, -16.2, -14.0], "ωB97M-V_limited_at_300_°C_by": "the products' parting, so this is only a ceiling, and the need to line up can make the real rate far lower", "ωB97M-V_tunnelling_factor_at_the_highest_saddle": [1.0, 1.0, 1.0, 1.0]}, "run_times": ["search over shapes, conformers and spins, with the learned potential OrbMol-v2 (26 atoms): 200 s on 16 vCPUs (AMD EPYC).", "ωB97X-D3(BJ) relaxations and vibrations, and single points in four functionals, in PySCF, 3 runs (13 to 26 atoms): 249 to 8,035 s each on 8 vCPUs (AMD EPYC).", "search over shapes, conformers and spins, with the learned potential OrbMol-v2, 3 runs (13 to 20 atoms): 44 to 117 s each on 4 vCPUs (AMD EPYC).", "ωB97X-D3(BJ) relaxations and vibrations, and single points in four functionals, in PySCF (20 atoms): 2,509 s on 16 vCPUs (AMD EPYC).", "search for a reaction's path, with the learned potential OrbMol-v2 (39 atoms): 2,498 s on 16 vCPUs (AMD EPYC).", "ωB97X-D3(BJ) saddle search and vibrations, and single points in four functionals, in PySCF, 2 runs (39 atoms): 8,760 to 8,909 s each on 32 vCPUs (AMD EPYC).", "ωB97X-D3(BJ) relaxation of a complex, its vibrations, and single points in four functionals, in PySCF, 2 runs (39 atoms): 9,221 to 11,453 s each on 32 vCPUs (AMD EPYC)."]}